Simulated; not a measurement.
{"material": "P4₂/nmc HfO₂(001) on P-42₁m BaS₃(001)", "family": "junctions of semiconductors and insulators", "design": {"substrate": "BaS3", "film": "HfO2 P4_2/nmc", "fit": 1}, "method": "One abrupt interface between two stoichiometric slabs in vacuum, at 0 K, with the film strained to the substrate. Indices are on the axes of each space group's standard setting. Each crystal was relaxed beforehand in r²SCAN+rVV10 in VASP. The learned potential PET-MAD ranked its faces and endings, and with D3 chose the arrangement, and but for magnetic metals and some other magnets set the film's thinning and inner displacements and each slab's far face, which DFT holds as they are. r²SCAN+rVV10 in our DFT code (PAW, 480 eV, dipole correction) relaxed up to 6 Å on each side of the interface, and the same atoms of each slab alone, for up to three pairs of endings. The values are those of the pair with the highest work of separation less the cost of its two cuts, which is the potential's less what the bare slabs gain in DFT. Band edges are those of the unstrained bulk crystals in HSE06, plus any spin–orbit shift from r²SCAN in VASP, lined up by the atoms' potentials in each slab's middle, and followed to the interface along any field there.", "check_against_measurements": {"summary": "The valence offsets were compared with published measurements on 103 pairs, whatever face was measured, and the conduction offsets on 40, many of them derived from measured gaps. They were 0.91 and 0.93 eV off (root mean square). Half of the valence offsets were within 0.38 eV, but 19 missed by over 1 eV, and the worst by 3.9 eV. Sorted afterwards, those with a face that is said to be made neutral by a partly filled plane, or with a warning of a field, did no better than predicting no change, and those with a gap of over 6 eV were about 1.2 eV off. The work and the dipole are unchecked. About a fifth of the library was added after this comparison: most of its magnets, ordered alloys and semimetals, every crystal of over 24 atoms, and those with Pr, Nd or a noble gas.", "properties": {"valence offset": {"bar": "missed, with a mean error in a change of 0.92 eV, against a bar of 0.35 and 1.76 for predicting no change", "least_change_taken_as_resolved": "0.95 eV"}, "conduction offset": {"bar": "missed, with a mean error in a change of 0.70 eV, against a bar of 0.35 and 1.42 for predicting no change", "least_change_taken_as_resolved": "0.95 eV"}}}, "warnings": ["Nothing tests how far the two crystals would react in time, or whether this interface could be grown. Other faces, endings or oxygen contents can give very different values."], "caution": "Some of these results are doubtful; see the notes after them.", "substrate": {"formula": "BaS3", "space_group": "P-42_1m", "lattice_lengths_A": [6.869, 6.869, 4.164], "face": "(001)", "cells_in_the_ending": 1, "outer_planes_before_relaxing": "S₂, S at 1.1 Å, Ba₂ at 2.0 Å, S at 2.9 Å (the cut goes through a plane of S₄, and leaves it partly filled, with S₂)", "on_the_relaxed_bare_face": "each element's outermost atom lies at a depth of 0.0 Å for S and 1.8 Å for Ba", "hse06_gap_eV": 2.45, "r2scan_rvv10_gap_without_spin_orbit_coupling_eV": 1.77, "spin_orbit_coupling_included": true, "bare_ionisation_energy_eV": 6.48, "bare_electron_affinity_eV": 4.03}, "film": {"formula": "HfO2", "space_group": "P4_2/nmc", "lattice_lengths_A": [3.564, 3.564, 5.152], "face": "(001)", "cells_in_the_ending": 1, "outer_planes_before_relaxing": "O, Hf at 1.0 Å, O at 2.1 Å, O at 2.6 Å", "on_the_relaxed_bare_face": "each element's outermost atom lies at a depth of 0.0 Å for O and 1.0 Å for Hf", "note": "The lattice lengths are the unstrained crystal's, and the bare levels the strained film's.", "hse06_gap_eV": 6.3, "r2scan_rvv10_gap_without_spin_orbit_coupling_eV": 5.16, "spin_orbit_coupling_included": true, "bare_ionisation_energy_eV": 8.96, "bare_electron_affinity_eV": 2.65}, "fit": "4 cells of HfO₂(001) on 1 of BaS₃(001), with [010] along [100], in 47.2 Å² and 124 atoms; the film is strained by −3.6% and −3.6% in the plane and +2.1% along its normal", "values": {"valence_offset_eV": -2.05, "conduction_offset_eV": 1.81, "work_of_separation_J_per_m2": 0.56, "shortest_distance_across_A": 2.5, "interface_dipole_eV": 0.43, "alignment": "straddling (type I), with the lower conduction edge in BaS₃ and the higher valence edge in BaS₃"}, "standard_errors": {}, "definitions": {"valence_offset_eV": "The film's valence edge less the substrate's.", "conduction_offset_eV": "The film's conduction edge less the substrate's.", "work_of_separation_J_per_m2": "The energy to part the interface into two relaxed slabs, with the film still strained.", "shortest_distance_across_A": "The shortest distance between an atom of the substrate and one of the film.", "interface_dipole_eV": "How far joining raises the film's levels against the substrate's, from where a common vacuum level puts them."}, "search": ["the learned potential PET-MAD, with D3's dispersion, relaxed 32 placings, and has a work of separation of 0.55 J/m² for this one", "BaS₃ ends, before relaxing and in one cell of its face, in S₂, S at 1.1 Å, Ba₂ at 2.0 Å, S at 2.9 Å (the cut goes through a plane of S₄, and leaves it partly filled, with S₂)", "HfO₂ ends, before relaxing and in one cell of its face, in O, Hf at 1.0 Å, O at 2.1 Å, O at 2.6 Å"], "other_endings": [], "bonding": "shortest distance across 2.50 Å (O–S, the film's atom first); contacts within 1.17 times their covalent radii and 0.7 Å of both atoms' shortest: Hf–S 4.2 per nm² at 2.60–2.68 Å, O–Ba 4.2 per nm² at 2.84–2.92 Å", "structure": {"cell_A": [[6.869, 0.0, 0.0], [0.0, 6.869, 0.0], [0.0, 0.0, 53.76]], "symbols": "S S S Ba Ba S S S S S S Ba Ba S S S S S S Ba Ba S S S S S S Ba Ba S S S S S S Ba Ba S S S O Hf O O Hf O O Hf O O Hf O O Hf O O Hf O O Hf O O Hf O O Hf O O Hf O O Hf O O Hf O O Hf O O Hf O O Hf O O Hf O O Hf O O Hf O O Hf O O Hf O O Hf O O Hf O O Hf O O Hf O O Hf O O Hf O O Hf O O Hf O", "substrate_atoms": 40, "positions_from_the_learned_potential_A": [[1.2, 4.65, 6.87], [5.65, 2.23, 6.86], [6.86, 3.44, 8.03], [6.86, 0.01, 8.72], [3.43, 3.44, 8.72], [3.44, 0.0, 9.59], [2.2, 1.24, 10.69], [4.67, 5.63, 10.69], [1.24, 4.68, 10.95], [5.62, 2.19, 10.96], [6.87, 3.43, 12.07], [0.0, 0.0, 12.93], [3.43, 3.43, 12.93], [3.43, 0.0, 13.8], [2.2, 1.23, 14.92], [4.67, 5.64, 14.92], [1.23, 4.67, 15.11], [5.64, 2.2, 15.11], [0.0, 3.43, 16.23], [0.0, 0.0, 17.1], [3.43, 3.43, 17.1], [3.43, 0.0, 17.96], [2.2, 1.23, 19.08], [4.67, 5.64, 19.08], [1.23, 4.67, 19.27], [5.64, 2.2, 19.27], [0.0, 3.43, 20.4], [0.0, 0.0, 21.26], [3.43, 3.43, 21.26], [3.39, 0.04, 22.03], [2.14, 1.24, 23.18], [4.63, 5.67, 23.15], [0.99, 4.89, 23.82], [5.73, 2.08, 23.59], [6.79, 3.4, 24.79], [0.04, 0.16, 26.35], [3.41, 3.46, 25.11], [3.54, 0.07, 26.18], [2.88, 1.61, 27.44], [4.3, 5.35, 27.29], [0.04, 1.5, 46.9], [1.76, 1.5, 45.9], [1.76, 3.22, 44.91], [0.05, 1.5, 44.23], [0.03, 3.22, 43.21], [1.75, 3.22, 42.17], [0.03, 1.5, 41.6], [1.75, 1.5, 40.55], [1.75, 3.22, 39.48], [0.03, 1.5, 38.99], [0.03, 3.22, 37.92], [1.75, 3.22, 36.85], [0.03, 1.5, 36.36], [1.75, 1.5, 35.29], [1.89, 3.22, 34.26], [0.06, 1.6, 33.6], [0.08, 3.27, 32.51], [1.89, 3.73, 31.72], [0.14, 2.0, 30.76], [1.72, 1.32, 29.76], [1.75, 3.2, 28.94], [3.48, 1.5, 46.9], [5.19, 1.5, 45.9], [5.2, 3.22, 44.91], [3.48, 1.5, 44.23], [3.46, 3.22, 43.21], [5.18, 3.22, 42.17], [3.46, 1.5, 41.6], [5.18, 1.5, 40.55], [5.18, 3.22, 39.48], [3.46, 1.5, 38.99], [3.46, 3.22, 37.92], [5.18, 3.22, 36.85], [3.46, 1.5, 36.36], [5.18, 1.5, 35.29], [5.05, 3.21, 34.27], [3.45, 1.38, 33.66], [3.49, 3.17, 32.76], [5.12, 3.36, 31.67], [3.39, 1.71, 30.81], [5.18, 2.19, 29.9], [5.49, 3.84, 28.92], [0.04, 4.94, 46.9], [1.76, 4.93, 45.9], [1.76, 6.65, 44.91], [0.05, 4.93, 44.23], [0.03, 6.65, 43.21], [1.75, 6.65, 42.17], [0.03, 4.94, 41.6], [1.75, 4.94, 40.55], [1.75, 6.65, 39.48], [0.03, 4.94, 38.99], [0.03, 6.65, 37.92], [1.75, 6.65, 36.85], [0.03, 4.93, 36.36], [1.75, 4.94, 35.29], [1.63, 6.65, 34.24], [0.02, 4.86, 33.73], [0.05, 6.61, 32.73], [1.69, 0.01, 31.55], [6.84, 5.09, 31.0], [1.74, 4.85, 29.96], [1.16, 6.41, 28.84], [3.48, 4.94, 46.9], [5.19, 4.93, 45.9], [5.2, 6.65, 44.91], [3.48, 4.93, 44.23], [3.46, 6.65, 43.21], [5.18, 6.65, 42.17], [3.46, 4.94, 41.6], [5.18, 4.94, 40.55], [5.18, 6.65, 39.48], [3.46, 4.94, 38.99], [3.46, 6.65, 37.92], [5.18, 6.65, 36.85], [3.46, 4.93, 36.36], [5.18, 4.94, 35.29], [5.32, 6.67, 34.23], [3.53, 5.06, 33.56], [3.51, 6.69, 32.41], [5.3, 0.14, 31.53], [3.57, 5.49, 30.5], [5.38, 5.71, 29.7], [5.61, 0.63, 28.76]], "relaxed_positions_A": [[1.2, 4.65, 6.87], [5.65, 2.23, 6.86], [6.86, 3.44, 8.03], [6.86, 0.01, 8.72], [3.43, 3.44, 8.72], [3.44, 0.0, 9.59], [2.2, 1.24, 10.69], [4.67, 5.63, 10.69], [1.24, 4.68, 10.95], [5.62, 2.19, 10.96], [6.87, 3.43, 12.07], [0.0, 0.0, 12.93], [3.43, 3.43, 12.93], [3.43, 0.0, 13.8], [2.2, 1.23, 14.92], [4.67, 5.64, 14.92], [1.23, 4.67, 15.11], [5.64, 2.2, 15.11], [0.0, 3.43, 16.23], [0.0, 0.0, 17.1], [3.43, 3.43, 17.1], [3.43, 0.0, 17.96], [2.2, 1.23, 19.08], [4.67, 5.64, 19.08], [1.23, 4.67, 19.27], [5.64, 2.2, 19.27], [0.0, 3.43, 20.4], [0.0, 0.0, 21.26], [3.43, 3.43, 21.26], [3.41, 0.01, 22.03], [2.16, 1.23, 23.18], [4.66, 5.67, 23.16], [1.06, 4.83, 23.68], [5.74, 2.07, 23.61], [6.83, 3.43, 24.75], [-0.01, 0.1, 26.21], [3.42, 3.45, 25.1], [3.45, -0.01, 26.12], [2.75, 1.54, 27.33], [4.27, 5.33, 27.29], [0.07, 1.52, 46.88], [1.78, 1.52, 45.88], [1.79, 3.24, 44.89], [0.07, 1.52, 44.21], [0.05, 3.24, 43.19], [1.77, 3.24, 42.15], [0.05, 1.52, 41.58], [1.77, 1.52, 40.53], [1.77, 3.24, 39.46], [0.05, 1.52, 38.97], [0.05, 3.24, 37.9], [1.77, 3.24, 36.83], [0.05, 1.52, 36.34], [1.77, 1.52, 35.27], [1.96, 3.25, 34.26], [0.12, 1.63, 33.57], [0.1, 3.3, 32.45], [1.94, 3.74, 31.71], [0.17, 2.03, 30.72], [1.71, 1.31, 29.71], [1.79, 3.2, 28.94], [3.5, 1.52, 46.88], [5.22, 1.52, 45.88], [5.22, 3.24, 44.89], [3.5, 1.52, 44.21], [3.49, 3.24, 43.19], [5.2, 3.24, 42.15], [3.49, 1.52, 41.58], [5.2, 1.52, 40.53], [5.2, 3.24, 39.46], [3.49, 1.52, 38.97], [3.49, 3.24, 37.9], [5.2, 3.24, 36.83], [3.49, 1.52, 36.34], [5.2, 1.52, 35.27], [5.08, 3.23, 34.26], [3.49, 1.38, 33.62], [3.52, 3.2, 32.77], [5.13, 3.34, 31.66], [3.4, 1.67, 30.75], [5.2, 2.21, 29.88], [5.52, 3.86, 28.91], [0.07, 4.96, 46.88], [1.78, 4.95, 45.88], [1.79, 6.67, 44.89], [0.07, 4.95, 44.21], [0.05, 6.67, 43.19], [1.77, 6.67, 42.15], [0.05, 4.96, 41.58], [1.77, 4.96, 40.53], [1.77, 6.67, 39.46], [0.05, 4.96, 38.97], [0.05, 6.67, 37.9], [1.77, 6.67, 36.83], [0.05, 4.95, 36.34], [1.77, 4.96, 35.27], [1.65, 6.66, 34.23], [0.06, 4.85, 33.72], [0.1, 6.62, 32.72], [1.72, -0.02, 31.51], [6.87, 5.06, 31.01], [1.8, 4.85, 29.96], [1.02, 6.36, 28.87], [3.5, 4.96, 46.88], [5.22, 4.95, 45.88], [5.22, 6.67, 44.89], [3.5, 4.95, 44.21], [3.49, 6.67, 43.19], [5.2, 6.67, 42.15], [3.49, 4.96, 41.58], [5.2, 4.96, 40.53], [5.2, 6.67, 39.46], [3.49, 4.96, 38.97], [3.49, 6.67, 37.9], [5.2, 6.67, 36.83], [3.49, 4.95, 36.34], [5.2, 4.96, 35.27], [5.39, 6.69, 34.22], [3.58, 5.1, 33.52], [3.57, 6.72, 32.32], [5.38, 0.17, 31.48], [3.64, 5.53, 30.43], [5.49, 5.76, 29.64], [5.6, 0.7, 28.68]], "largest_force_eV_per_A": 0.08}, "notes_on_the_results": {"warnings": ["BaS₃'s bare levels, and so the dipole, are those of its partly filled plane, and may be far from a real surface's. So may the line-up, where the crystals hardly bond.", "In the slab of HfO₂, the elements' potentials have shifted from the bulk's by amounts that differ by 0.53 eV, and their mean places its edges."]}, "run_times": ["structure search with the learned potential PET-MAD and D3 (124 atoms): 501 s on 16 vCPUs (AMD EPYC).", "r²SCAN+rVV10 potentials and edges of a bulk crystal in our DFT code, 2 runs (6 to 8 atoms): 4 to 10 s each on 16 vCPUs (AMD EPYC, Intel Xeon).", "HSE06 band edges of a bulk crystal in our DFT code, 2 runs (6 to 8 atoms): 7 to 15 s each on 16 vCPUs (AMD EPYC, Intel Xeon).", "r²SCAN+rVV10 relaxation of a slab in our DFT code, 3 runs (40 to 124 atoms): 31 to 353 s each on 16 vCPUs (AMD EPYC, Intel Xeon).", "r²SCAN+rVV10 single point of a slab in our DFT code, 3 runs (40 to 124 atoms): 18 to 161 s each on 16 vCPUs (AMD EPYC)."]}